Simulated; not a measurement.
{"property": "nucleation of a metal on a surface: a small cluster, flat against heaped", "metal": "Sn", "atoms": 2, "substrate": "bare MgO(100)", "series": ["Sn clusters on bare MgO(100), by the number of atoms", "Clusters of 2 atoms on bare MgO(100), by the metal", "Clusters of 2 Sn atoms, by the substrate"], "slab": "The slab was cut from the bulk crystal, with 3 planes, of which the lowest is held. Its back is bare and relaxed. Its cell has 96 atoms.", "method": "Plane-wave PAW DFT, with a dipole correction, a 2×2 k-mesh shifted off Γ and 0.03 eV of Gaussian smearing, from which the energies are extrapolated to none. r²SCAN+rVV10 (cutoff 570 eV) chose the structures. PBEsol (510 eV) and rev-vdW-DF2 (510 eV) relaxed those again wherever they give a value, with no wider search. All are on r²SCAN+rVV10's lattice. HSE06+D3(BJ) (510 eV) gives single points on r²SCAN+rVV10's structures. In the DFT code each final energy had a search for lower electronic states with collinear spins, which doesn't try every magnetic order. There is no spin–orbit, zero-point or thermal term, and no vibrations were calculated. The free atom is in each method's lowest state, which needn't be the real atom's.", "search": "The learned potentials PET-MAD-S v1.6.0 and PET-OMat-S v1.0.0 (with D3) and a third one relaxed 350 random, grown and altered starts, and any that split or came within 4.3 Å of its periodic image was dropped. r²SCAN+rVV10 at 450 eV on a 1×1 k-mesh shifted off Γ began to relax 8 of their low structures, and went on with 1, of which 1 had the full settings. A potential also chose some of the relaxations' steps, but every structure here ends on DFT's own forces (at most 0.06 eV/Å, or 0.08 in the other relaxed methods).", "definitions": "A cluster is heaped if an atom sits on top of others, or stands over 1.2 Å above one and clearly further from the slab, so an upright one counts. Any other is called flat, and can be tilted, puckered or even three-dimensional. Either may be a saddle. One under which a bond of the slab has parted counts apart, as reacted. Reactions, alloying and defects weren't searched for. But for their difference, the energies are of the lower of flat and heaped, and a positive binding is a gain.", "known_errors": "This method missed our own marks against measurements. In r²SCAN+rVV10, dimers' binding on metals had a median error of 47% (0.09 eV; always guessing the measured median gives 34%), too strong in 6 of 14, with the right sign in 10 of 11 changes over 0.1 eV. Lone atoms' binding, nearly all on metals, had a median error of 26% (0.53 eV; always guessing the measured median gives 15%), too strong in 21 of 26, with the right sign in 48 of 62 changes over 0.1 eV. Whether the flat cluster of six is the lower gave the observed wetting in 50 of 59 pairs, and wrongly said 'wets' in 9 and 'does not wet' in 0, while guessing that metals alone are wetted gets 50. No nitride, silica or passivated face was among these. A search of twice the effort from another seed, on 25 random pairs of this sort, ended over 0.1 eV lower for 8 of 129 structures and as much higher for 1 (by at most 1.2 eV, or 11% of that one's binding against free atoms). It found 6 forms that the first hadn't, and missed 3. With a denser mesh (and a metal one layer thicker) or a wider sheet, the binding per atom of 12 clusters of four against free atoms moved by at most 0.09 eV (2%). Heaped less flat moved by at most 0.11 eV (10% of its mean size), but for one case whose new search missed the lowest heap, by 2.0 eV.", "doubts": ["Some of these results are doubtful; see the notes after them."], "energies_eV": {"binding per atom, against lone adatoms": {"r²SCAN+rVV10": 0.83, "PBEsol": 1.03, "rev-vdW-DF2": 0.95, "HSE06+D3(BJ)": 0.87}, "binding of the last atom, against a lone adatom": {"r²SCAN+rVV10": 1.65, "PBEsol": 2.07, "rev-vdW-DF2": 1.9, "HSE06+D3(BJ)": 1.74}, "binding per atom, against free atoms": {"r²SCAN+rVV10": 2.34, "PBEsol": 2.43, "rev-vdW-DF2": 2.25, "HSE06+D3(BJ)": 2.44}}, "agreement_on_the_sign": {"binding per atom, against lone adatoms": "all 4 methods agree"}, "forms_not_found": {"heaped": "Of the heaped structures that r²SCAN+rVV10 followed, 1 became flat."}, "structures_in_r²SCAN+rVV10": {"surface_cell_ang": [[11.87, 0.0], [0.0, 11.87]], "flat": {"shape": "a line", "raised_atoms": 0, "distances_between_neighbours_ang": [2.78], "each_atom's_nearest_in_the_slab_ang": ["O 2.28", "O 2.28"], "heights_over_the_clean_slab's_highest_atom_but_H_ang": [2.35, 2.35], "largest_move_of_a_slab_atom_but_H_ang": 0.11, "bader_charge_e": -0.2, "atoms'_Hirshfeld_moments_muB": [0.0, 0.0], "moment_of_the_cell_muB": 0.0, "highest_filled_and_lowest_empty_level_on_the_mesh_from_the_vacuum_eV": [-4.3, -2.51], "binding_within_the_cluster_lifted_off_and_frozen_eV": 2.55, "binding_of_that_frozen_cluster_to_the_slab_eV": 2.14, "distance_to_its_periodic_image_ang": 9.1, "atoms_from_its_middle_ang": ["Sn 1.39 0.00 0.00", "Sn -1.39 0.00 0.00"], "nearest_slab_atoms_ang": ["O -1.48 0.00 -2.28", "O 1.48 0.00 -2.28", "Mg 0.00 -1.58 -2.35", "Mg 0.00 1.58 -2.35", "Mg 3.01 -1.52 -2.36", "Mg 3.01 1.52 -2.36", "Mg -3.02 -1.52 -2.36", "Mg -3.02 1.52 -2.36"]}}, "states_in_HSE06+D3(BJ)": {"flat": {"moment_of_the_cell_muB": 0.0, "highest_filled_and_lowest_empty_level_on_the_mesh_from_the_vacuum_eV": [-4.4, -2.25]}, "clean slab": {"band_edges_from_the_vacuum_on_a_2x2_mesh_through_Gamma_eV": [-6.11, -1.22]}}, "lone_adatom": {"binding_against_the_free_atom_eV": {"r²SCAN+rVV10": 1.52, "PBEsol": 1.4, "rev-vdW-DF2": 1.3, "HSE06+D3(BJ)": 1.57}, "in_r²SCAN+rVV10": {"each_atom's_nearest_in_the_slab_ang": ["O 2.25"], "heights_over_the_clean_slab's_highest_atom_but_H_ang": [2.36], "largest_move_of_a_slab_atom_but_H_ang": 0.11, "bader_charge_e": -0.11, "atoms'_Hirshfeld_moments_muB": [1.4], "moment_of_the_cell_muB": 2.0, "highest_filled_and_lowest_empty_level_on_the_mesh_from_the_vacuum_eV": [-4.03, -2.21]}}, "free_atom's_unpaired_electrons": {"r²SCAN+rVV10": 2.0, "PBEsol": 2.0, "rev-vdW-DF2": 2.0, "HSE06+D3(BJ)": 2.0}, "clean_slab_in_r²SCAN+rVV10": {"band_edges_from_the_vacuum_on_a_2x2_mesh_through_Gamma_eV": [-5.46, -1.36]}, "notes_on_the_results": {"doubts": ["The program questioned the state or energy of the lone adatom in HSE06+D3(BJ) (dispersion_reference_change), the free atom in PBEsol (fractionally_occupied_shell) and the free atom in rev-vdW-DF2 (fractionally_occupied_shell)."]}, "run_times": ["relaxations with a learned potential, and not DFT, 4 runs (97 to 98 atoms): 1 to 10 s each on one shared H100.", "search for a cluster's structures on the learned potential PET-MAD-S v1.6.0, 2 runs (97 to 98 atoms): 93 to 246 s each on 8 vCPUs (Intel Xeon).", "search for a cluster's structures on the learned potential PET-OMat-S v1.0.0, 2 runs (97 to 98 atoms): 120 to 270 s each on 8 vCPUs (Intel Xeon).", "r²SCAN+rVV10 points of a first look at a cluster, in the DFT code, 3 runs (97 to 98 atoms): 99 to 174 s each on 8 vCPUs (AMD EPYC, AMD EPYC 9755).", "r²SCAN+rVV10 points of a first look at a cluster (first steps chosen on PET-MAD-S v1.6.0, corrected to them), in the DFT code, 4 runs (97 to 98 atoms): 154 to 322 s each on 8 vCPUs (AMD EPYC, AMD EPYC 9755, Intel Xeon).", "r²SCAN+rVV10 points of a first look at a cluster (first steps chosen on PET-OMat-S v1.0.0, corrected to them), in the DFT code, 7 runs (97 to 98 atoms): 130 to 537 s each on 8 vCPUs (AMD EPYC, AMD EPYC 9755, Intel Xeon).", "r²SCAN+rVV10 points that relax a cluster (first steps chosen on PET-MAD-S v1.6.0, corrected to them), in the DFT code, 2 runs (97 to 98 atoms): 36 to 342 s each on 8 vCPUs (AMD EPYC 9755).", "r²SCAN+rVV10 points that relax a cluster, with the search for lower states (first steps chosen on PET-MAD-S v1.6.0, corrected to them), in the DFT code, 2 runs (97 to 98 atoms): 409 to 724 s each on 16 vCPUs (AMD EPYC 9755, Intel Xeon 6975P-C).", "PBEsol points that relax a cluster, with the search for lower states (first steps chosen on PET-MAD-S v1.6.0, corrected to them), in the DFT code, 2 runs (97 to 98 atoms): 100 to 124 s each on 16 vCPUs (AMD EPYC).", "rev-vdW-DF2 points that relax a cluster, with the search for lower states (first steps chosen on PET-MAD-S v1.6.0, corrected to them), in the DFT code, 2 runs (97 to 98 atoms): 120 to 211 s each on 16 vCPUs (AMD EPYC).", "HSE06+D3(BJ) single point of a cluster on its slab, with the search for lower states, in the DFT code (98 atoms): 51 s on one H100.", "r²SCAN+rVV10 single points of a cluster lifted off its slab, with the search for lower states, in the DFT code (2 atoms): 53 s on 8 vCPUs (AMD EPYC 9755).", "r²SCAN+rVV10 relaxation of a clean slab (96 atoms): 110 s on 16 vCPUs (AMD EPYC).", "test of whether clusters break a slab's bonds, on the learned potential PET-MAD-S v1.6.0 (100 atoms): 90 s on 4 vCPUs (Intel Xeon).", "test of whether clusters break a slab's bonds, on the learned potential PET-OMat-S v1.0.0 (100 atoms): 66 s on 4 vCPUs (Intel Xeon).", "drawing of a cluster's random starts, 14 runs (97 to 102 atoms): 2 to 5 s each on 4 vCPUs (AMD EPYC, Intel Xeon).", "r²SCAN+rVV10 points that relax a cluster (first steps chosen on PET-OMat-S v1.0.0, corrected to them), in the DFT code, 2 runs (97 atoms): 51 to 378 s each on 8 vCPUs (AMD EPYC, AMD EPYC 9755).", "PBEsol relaxation of a clean slab, 2 runs (96 atoms): 14 to 66 s each on 16 vCPUs (AMD EPYC).", "rev-vdW-DF2 relaxation of a clean slab, 2 runs (96 atoms): 28 to 109 s each on 16 vCPUs (AMD EPYC).", "HSE06+D3(BJ) single point of a cluster on its slab, with the search for lower states, in the DFT code (97 atoms): 1,867 s on 32 vCPUs (AMD EPYC 9755).", "r²SCAN+rVV10 single point of a clean slab, with the search for lower states, in the DFT code (96 atoms): 92 s on 16 vCPUs (AMD EPYC).", "r²SCAN+rVV10 states of a free atom in the DFT code (1 atoms): 113 s on 8 vCPUs (AMD EPYC).", "r²SCAN+rVV10 single point of a clean slab, for its band edges, in the DFT code (96 atoms): 9 s on one H200.", "PBEsol single point of a clean slab, with the search for lower states, in the DFT code (96 atoms): 52 s on 16 vCPUs (AMD EPYC).", "PBEsol states of a free atom in the DFT code (1 atoms): 78 s on 8 vCPUs (AMD EPYC).", "rev-vdW-DF2 single point of a clean slab, with the search for lower states, in the DFT code (96 atoms): 68 s on 16 vCPUs (AMD EPYC).", "rev-vdW-DF2 states of a free atom in the DFT code (1 atoms): 86 s on 8 vCPUs (AMD EPYC).", "HSE06+D3(BJ) single point of a clean slab, with the search for lower states, in the DFT code (96 atoms): 44 s on one H200.", "HSE06+D3(BJ) states of a free atom in the DFT code (1 atoms): 126 s on 8 vCPUs (AMD EPYC).", "HSE06+D3(BJ) single point of a clean slab, for its band edges, in the DFT code (96 atoms): 10 s on one H100."]}